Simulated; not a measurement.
{"title": "O dissolved in TaSi₂, between its sites and at its vacancies", "series": ["Light impurities in TaSi₂, at Si vacancies", "Light impurities in TaSi₂, at Ta vacancies", "Light impurities in TaSi₂, between the sites", "O in silicides, at vacancies", "O in silicides, between the sites"], "method": "Plane-wave PAW DFT in VASP 6.6.1, in a neutral periodic cell of the ideal crystal, of fixed size, with no spin–orbit coupling. The supercells have no spin, though PBEsol tested the guest's main structures for a moment. The learned potentials PET-OMat-S 1.0 and PET-MAD-S 1.6 proposed structures and shaped the optimiser's steps, and give none of the values. r²SCAN relaxed them with quicker settings: a coarse 2×2×2 k-mesh, a smearing of 0.2 eV, a cutoff of 400 eV, and softer PAW datasets, some with fewer semicore shells. Those also gave the guest's force constants, by central differences with the host held still. Its final energies are single points at 500 eV, with the recommended or harder datasets, on a 5×4×4 mesh in the coarse mesh's density (Harris's energy), extrapolated from a smearing of 0.1 eV to none. For those each structure was given any symmetry that it had within 0.1 Å, and stretched to those datasets' lattice, which was relaxed at 800 eV. r²SCAN+rVV10, PBEsol and RPBE gave single points at those structures on the coarse mesh, stretched to each one's own lattice (for r²SCAN+rVV10 only to first order, by the pressure), and take r²SCAN's correction for the mesh and its force constants. Each relaxed its own gases and elements.", "search": "Each potential relaxed the guest from starts all over the crystal and within 2.8 Å of each vacancy, and shook the lowest forms. Forms with a neighbour of another element in the vacancy, and the guest at that neighbour's site, were also sought. r²SCAN screened the unlike low ones by single points, and relaxed the likeliest. A lower form can be missed, and the guest meets no other defect or guest. Twenty random cases were searched again, harder and from another seed but with the same potentials. They gave no lower interstitial, and one trap that was 0.04 eV lower. ", "definitions": "A solution energy is that of putting one guest atom in the crystal, in the lowest form found, and is positive where that costs energy. It's static unless it has the zero-point energies, of the guest and the gas alone. At a vacancy the guest may take the empty site or lie beside it, and the removed atom joins its own pure element (diamond-cubic Si; body-centred cubic Ta), so those energies are lower in a crystal that is poor in that element, and the sites are not for one equilibrium. A binding energy is that gained when an interstitial guest meets a vacancy that is already there. A solubility is the guests per host atom in equilibrium with 1 bar of each named gas, for an ideal gas and guests that don't meet. Above about −2 it only says how far the guest's activity must fall for the solution to be dilute, and any compound that the guest forms with the host would cap it. Values at a temperature count the guest's own harmonic vibrations and its equivalent places, but not the host's vibrations, expansion, melting or changes of phase, which can be worth a decade or two. A relaxation volume is the defect's swelling of the crystal at a fixed shape: the rise in the cell's pressure times its volume, over the bulk modulus for an even scaling of the perfect crystal. A free crystal's can differ much where the crystal is anisotropic or its atoms shift under pressure, and a small one even in sign. The strain energy is roughly what the even swelling would release, and hasn't been taken off.", "known_errors": "We found no sound measurement for this sort of guest and host, so these values are unchecked. In tests, a still finer mesh moved solution and binding energies by up to 0.07 eV (6%) in eight cases, harder datasets at 600 eV by up to 0.04 eV (1%) in six, and a self-consistent density moved five solution energies by up to 0.03 eV (1%). Seventeen metals' vacancies were within 3% of a second program's. The fine mesh's own correction can be 0.6 eV (20 to 60%), so the other methods, which borrow it, aren't wholly independent. The cell's size wasn't tested. Relaxation volumes come from the coarse mesh, and were up to 12% off for five interstitials, and probably about 20% for copper's vacancy, though one doubtful test gave 50%.", "host": {"name": "TaSi₂", "structure": "CrSi₂ type", "space_group": "P6_222 (180)", "r²SCAN lattice constants, Å": [4.782, 4.781, 6.559], "r²SCAN bulk modulus, under a uniform stretch with no relaxation, GPa": 198, "supercell": "162 sites, about 13 Å or more from their images", "formation energy, eV per atom": {"r²SCAN": -0.45, "r²SCAN+rVV10": -0.48, "PBEsol": -0.58, "RPBE": -0.45}, "r²SCAN mean Bader charges, e": {"Ta": 0.93, "Si": -0.47}}, "forms": {"as an interstitial": {"solution energy, eV": {"from O₂ gas": {"static": {"r²SCAN": -0.08, "r²SCAN+rVV10": -0.18, "PBEsol": -0.09, "RPBE": 0.4}, "with zero-point energies": {"r²SCAN": -0.04, "r²SCAN+rVV10": -0.14, "PBEsol": -0.06, "RPBE": 0.44}}, "from H₂O, leaving H₂": {"static": {"r²SCAN": 2.41, "r²SCAN+rVV10": 2.31, "PBEsol": 2.54, "RPBE": 2.77}, "with zero-point energies": {"r²SCAN": 2.19, "r²SCAN+rVV10": 2.09, "PBEsol": 2.33, "RPBE": 2.56}}}, "agreement": "r²SCAN, r²SCAN+rVV10, PBEsol and RPBE put the static solution energy from O₂ gas from -0.18 to 0.40 eV, a spread of 725% of r²SCAN's value, and differ on its sign.", "log₁₀ of the solubility in this form": {"under O₂": {"100 °C": {"r²SCAN": -4.0, "r²SCAN+rVV10": -2.6, "PBEsol": -3.8, "RPBE": -10.5}, "400 °C": {"r²SCAN": -4.3, "r²SCAN+rVV10": -3.5, "PBEsol": -4.2, "RPBE": -7.8}, "800 °C": {"r²SCAN": -4.3, "r²SCAN+rVV10": -3.9, "PBEsol": -4.2, "RPBE": -6.5}}, "under H₂O and H₂": {"100 °C": {"r²SCAN": -32.3, "r²SCAN+rVV10": -30.9, "PBEsol": -34.2, "RPBE": -37.2}, "400 °C": {"r²SCAN": -18.8, "r²SCAN+rVV10": -18.1, "PBEsol": -19.8, "RPBE": -21.5}, "800 °C": {"r²SCAN": -12.4, "r²SCAN+rVV10": -11.9, "PBEsol": -13.0, "RPBE": -14.1}}}, "r²SCAN's lowest form": {"form": "The guest lies 1.28 Å from the nearest site, which is one of Si.", "guest's nearest atoms' distances, Å": {"Si": [1.68, 1.68]}, "guest's Bader charge, e": -1.72, "guest's Bader volume, Å³": 9.8, "quanta of the guest's vibrations, meV": [33, 41, 97], "relaxation volume, Å³": 7.9, "strain energy of the fixed cell, eV": 0.02, "atoms around the guest (x y z from it, Å)": "Si 0.90 -0.39 1.36; Si -0.79 0.58 -1.36; Ta 1.82 -0.97 -1.10; Ta -1.75 1.10 1.10; Si -0.64 -2.41 -1.10; Si -1.77 -1.76 1.10; Si 1.83 1.81 -1.09; Si 0.66 2.49 1.09; Ta 0.65 -3.08 1.11; Ta -2.99 -0.98 -1.11; Ta 3.03 1.11 1.11; Ta -0.56 3.18 -1.11"}, "other low forms": [{"static energy over that form, eV": {"r²SCAN": 0.14, "r²SCAN+rVV10": 0.15, "PBEsol": 0.09, "RPBE": 0.07}, "in r²SCAN": {"form": "The guest lies 1.4 Å from the nearest site, which is one of Si.", "guest's nearest atoms' distances, Å": {"Si": [1.71, 1.79], "Ta": [2.08, 2.09]}, "guest's Bader charge, e": -1.68, "guest's Bader volume, Å³": 9.3, "quanta of the guest's vibrations, meV": [54, 73, 79], "relaxation volume, Å³": 10.8, "strain energy of the fixed cell, eV": 0.03, "atoms around the guest (x y z from it, Å)": "Si -0.77 -1.42 -0.56; Si 1.72 0.35 -0.36; Ta -0.82 1.86 -0.40; Ta 0.45 -0.36 2.01; Si 0.46 1.09 -2.59; Si -2.05 1.10 1.85; Ta 1.66 -2.53 -0.38; Si 0.49 2.39 1.84; Si -3.12 0.42 -0.37; Si -1.90 -1.78 1.84; Si 0.43 -1.79 -2.60; Ta -1.99 -0.36 -2.60; Si 1.63 2.99 -0.36; Si 2.73 1.07 1.81"}}]}, "at the Si vacancy": {"lone vacancy's formation energy, eV": {"r²SCAN": 1.94, "r²SCAN+rVV10": 2.07, "PBEsol": 2.31, "RPBE": 1.82}, "solution energy, with the making of the vacancy, eV": {"from O₂ gas": {"static": {"r²SCAN": 0.19, "r²SCAN+rVV10": 0.18, "PBEsol": 0.49, "RPBE": 0.57}, "with zero-point energies": {"r²SCAN": 0.22, "r²SCAN+rVV10": 0.21, "PBEsol": 0.52, "RPBE": 0.6}}, "from H₂O, leaving H₂": {"static": {"r²SCAN": 2.68, "r²SCAN+rVV10": 2.67, "PBEsol": 3.13, "RPBE": 2.93}, "with zero-point energies": {"r²SCAN": 2.45, "r²SCAN+rVV10": 2.45, "PBEsol": 2.91, "RPBE": 2.72}}}, "binding energy, eV": {"static": {"r²SCAN": 1.67, "r²SCAN+rVV10": 1.71, "PBEsol": 1.73, "RPBE": 1.65}, "with zero-point energies": {"r²SCAN": 1.68, "r²SCAN+rVV10": 1.72, "PBEsol": 1.73, "RPBE": 1.66}}, "agreement": "r²SCAN, r²SCAN+rVV10, PBEsol and RPBE put the static binding energy from 1.65 to 1.73 eV, a spread of 5% of r²SCAN's value.", "log₁₀ of the vacancies per host atom that would trap half of the guests": {"100 °C": {"r²SCAN": -23.1, "r²SCAN+rVV10": -23.7, "PBEsol": -23.9, "RPBE": -22.8}, "400 °C": {"r²SCAN": -13.0, "r²SCAN+rVV10": -13.3, "PBEsol": -13.4, "RPBE": -12.8}, "800 °C": {"r²SCAN": -8.3, "r²SCAN+rVV10": -8.5, "PBEsol": -8.5, "RPBE": -8.1}}, "in r²SCAN": {"form": "The guest lies 1.08 Å from the nearest site, which is one of Si. Site with no atom of its own within 0.7 Å: Si (1.1 Å from the guest).", "guest's nearest atoms' distances, Å": {"Si": [1.68]}, "guest's Bader charge, e": -1.49, "guest's Bader volume, Å³": 11.0, "quanta of the guest's vibrations, meV": [38, 45, 73], "relaxation volume, Å³": 0.7, "strain energy of the fixed cell, eV": 0.0, "atoms around the guest (x y z from it, Å)": "Si -0.06 -0.90 -1.42; Ta 0.00 1.89 -1.20; Ta 0.01 -2.10 0.92; Si -2.40 -0.76 0.92; Si 2.42 -0.70 0.92; Si -2.40 0.58 -1.24; Si 2.46 0.57 -1.26; Ta -2.45 2.00 0.93; Ta 2.48 2.01 0.93; Ta 1.21 -0.11 3.15; Si 0.05 3.26 0.97; Si -1.15 1.21 3.04; Ta -2.40 -2.17 -1.28; Ta 2.42 -2.18 -1.28"}}, "at the Ta vacancy": {"lone vacancy's formation energy, eV": {"r²SCAN": 3.37, "r²SCAN+rVV10": 3.46, "PBEsol": 3.29, "RPBE": 3.0}, "solution energy, with the making of the vacancy, eV": {"from O₂ gas": {"static": {"r²SCAN": 1.51, "r²SCAN+rVV10": 1.48, "PBEsol": 1.4, "RPBE": 1.66}, "with zero-point energies": {"r²SCAN": 1.54, "r²SCAN+rVV10": 1.51, "PBEsol": 1.43, "RPBE": 1.69}}, "from H₂O, leaving H₂": {"static": {"r²SCAN": 3.99, "r²SCAN+rVV10": 3.97, "PBEsol": 4.04, "RPBE": 4.02}, "with zero-point energies": {"r²SCAN": 3.77, "r²SCAN+rVV10": 3.74, "PBEsol": 3.82, "RPBE": 3.81}}}, "binding energy, eV": {"static": {"r²SCAN": 1.79, "r²SCAN+rVV10": 1.8, "PBEsol": 1.79, "RPBE": 1.75}, "with zero-point energies": {"r²SCAN": 1.79, "r²SCAN+rVV10": 1.81, "PBEsol": 1.8, "RPBE": 1.75}}, "agreement": "r²SCAN, r²SCAN+rVV10, PBEsol and RPBE put the static binding energy from 1.75 to 1.80 eV, a spread of 3% of r²SCAN's value.", "log₁₀ of the vacancies per host atom that would trap half of the guests": {"100 °C": {"r²SCAN": -24.9, "r²SCAN+rVV10": -25.1, "PBEsol": -24.9, "RPBE": -24.3}, "400 °C": {"r²SCAN": -14.1, "r²SCAN+rVV10": -14.2, "PBEsol": -14.1, "RPBE": -13.7}, "800 °C": {"r²SCAN": -9.0, "r²SCAN+rVV10": -9.1, "PBEsol": -9.0, "RPBE": -8.8}}, "in r²SCAN": {"form": "The guest lies 1.35 Å from the nearest site, which is one of Ta. Site with no atom of its own within 0.7 Å: Ta (1.4 Å from the guest).", "guest's nearest atoms' distances, Å": {"Si": [1.75, 1.81, 1.87]}, "guest's Bader charge, e": -1.73, "guest's Bader volume, Å³": 11.4, "quanta of the guest's vibrations, meV": [44, 55, 66], "relaxation volume, Å³": -0.1, "strain energy of the fixed cell, eV": 0.0, "atoms around the guest (x y z from it, Å)": "Si 1.18 1.25 -0.34; Si 1.01 -1.50 -0.16; Si -0.24 0.35 1.82; Si -0.23 -0.85 -2.47; Si -1.34 2.64 -0.26; Si 2.18 -0.85 1.95; Ta -0.11 -2.35 2.04; Ta -0.12 1.93 -2.51; Si -2.41 -0.86 1.89; Si 2.18 0.44 -2.42; Si -1.31 -3.02 -0.22; Si -2.40 0.44 -2.34; Ta 3.47 -0.21 -0.24; Ta 2.25 1.86 1.94"}}}, "run_times": ["a perfect crystal, relaxed in r²SCAN in VASP, 4 runs (1 to 9 atoms): 60 to 698 s each on 32 vCPUs (AMD EPYC, Intel Xeon).", "a perfect crystal, relaxed in PBEsol in VASP, 3 runs (1 to 9 atoms): 35 to 310 s each on 32 vCPUs (AMD EPYC, Intel Xeon).", "a perfect crystal, relaxed in RPBE in VASP, 3 runs (1 to 9 atoms): 33 to 345 s each on 32 vCPUs (AMD EPYC, Intel Xeon).", "a perfect crystal, relaxed in r²SCAN+rVV10 in VASP, 3 runs (1 to 9 atoms): 73 to 308 s each on 32 vCPUs (AMD EPYC, Intel Xeon).", "a reference gas, relaxed in r²SCAN in VASP, with its vibrations, 3 runs (2 to 3 atoms): 197 to 478 s each on 16 vCPUs (AMD EPYC).", "a reference gas, relaxed in PBEsol in VASP, with its vibrations, 3 runs (2 to 3 atoms): 195 to 297 s each on 16 vCPUs (AMD EPYC, Intel Xeon).", "a reference gas, relaxed in RPBE in VASP, with its vibrations, 3 runs (2 to 3 atoms): 90 to 297 s each on 16 vCPUs (AMD EPYC, Intel Xeon).", "a reference gas, relaxed in r²SCAN+rVV10 in VASP, with its vibrations, 3 runs (2 to 3 atoms): 550 to 1,077 s each on 16 vCPUs (AMD EPYC).", "single points in r²SCAN and r²SCAN+rVV10 in VASP, with Bader charges by critic2, and r²SCAN's levels on the fine mesh, 12 runs (161 to 163 atoms): 3,279 to 14,491 s each on 32 vCPUs (AMD EPYC, Intel Xeon).", "a PBEsol single point in VASP, on the coarse mesh, 12 runs (161 to 163 atoms): 1,018 to 1,688 s each on 16 vCPUs (AMD EPYC, Intel Xeon).", "a RPBE single point in VASP, on the coarse mesh, 12 runs (161 to 163 atoms): 1,103 to 2,281 s each on 16 vCPUs (AMD EPYC, Intel Xeon).", "a search for forms and paths with the learned potential PET-OMat-S 1.0, which only proposes structures (163 atoms): 2,177 s on 8 vCPUs (AMD EPYC).", "a search for forms and paths with the learned potential PET-MAD-S 1.6, which only proposes structures (163 atoms): 1,710 s on 8 vCPUs (AMD EPYC).", "the choice of the next runs, with any further paths from the learned potential PET-OMat-S 1.0, 6 runs: 2 to 3 s each on 4 vCPUs (AMD EPYC, Intel Xeon).", "a r²SCAN single point in VASP, to screen a proposed structure, 42 runs (161 to 163 atoms): 647 to 2,477 s each on 16 vCPUs (AMD EPYC, Intel Xeon).", "a r²SCAN relaxation in VASP, with the guest's force constants, 10 runs (162 to 163 atoms): 3,743 to 8,677 s each on 32 vCPUs (AMD EPYC, Intel Xeon).", "a r²SCAN search for a saddle in VASP, with the guest's force constants and a descent to its ends, 6 runs (163 atoms): 6,215 to 16,478 s each on 32 vCPUs (AMD EPYC, Intel Xeon).", "a r²SCAN search for a saddle in VASP, from an elastic band, with the guest's force constants and a descent to its ends, 2 runs (163 atoms): 11,116 to 28,694 s each on 32 vCPUs (AMD EPYC).", "PBEsol single points in VASP, with and without spin, 4 runs (162 to 163 atoms): 2,358 to 3,235 s each on 16 vCPUs (AMD EPYC).", "a search for single sites' forms with the learned potential PET-MAD-S 1.6, which only proposes structures, 2 runs (161 atoms): 593 to 690 s each on 4 vCPUs (AMD EPYC).", "a search for single sites' forms with the learned potential PET-OMat-S 1.0, which only proposes structures, 2 runs (161 atoms): 375 to 450 s each on 4 vCPUs (AMD EPYC).", "a r²SCAN relaxation in VASP, 2 runs (161 atoms): 1,169 to 3,046 s each on 32 vCPUs (AMD EPYC).", "a search for the guest's forms at a vacancy with the learned potential PET-OMat-S 1.0, which only proposes structures, 4 runs (162 atoms): 175 to 287 s each on 8 vCPUs (AMD EPYC, Intel Xeon).", "a search for the guest's forms at a vacancy with the learned potential PET-MAD-S 1.6, which only proposes structures, 2 runs (162 atoms): 330 to 355 s each on 8 vCPUs (AMD EPYC)."]}